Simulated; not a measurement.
{"series": "Adsorption of B2H6 on TiN(111)", "what_changes": "how the surface is ended", "about": "These values are gathered from the members' own records, and the series may have further members that aren't given here. A pair of members is compared in the methods that have both. The methods disagree on it if two put it in opposite orders, each by more than any stated margin, and it's otherwise too close to tell if one is within that margin. Signs are counted likewise. A percentage is null where the mean size is within the margin. Agreement between methods doesn't show that they're right.", "quantities": [{"quantity": "adsorption energy, in eV", "methods_and_checks": ["Plane-wave PAW DFT, with one adsorbate in a periodic slab's cell. A learned potential proposed the poses, r²SCAN+rVV10 relaxed the best, and the other functionals took its lowest structure, which they relaxed again on metals and left as it was elsewhere, so another form may be lower in them. Each value is for the lowest structure found in which the adsorbate stays whole, counted from the clean slab and the free adsorbate, and is negative for binding. A member that reacted in every start, or in effect in its lowest structure, is missing. Reactions weren't searched for and no barrier was calculated, so a member with no remark on a lower product may be only metastable too. Members can also differ in their cell, as each one's coverage shows, and unlike surfaces in their slab's thickness and in how fully they're ended."], "members": [{"member": "TiN(111), with a full layer of NH in the places of the next N", "note": "1.1 per nm²; no bond to the surface; its class is unchecked against measurements", "r²SCAN+rVV10": -0.3, "rev-vdW-DF2": -0.28, "vdW-DF2": -0.27}, {"member": "TiN(111), with a full layer of O in the places of the next N", "note": "1.1 per nm²; no bond to the surface; its class is unchecked against measurements", "r²SCAN+rVV10": -0.25, "rev-vdW-DF2": -0.22, "vdW-DF2": -0.24}, {"member": "TiN(111), with a full layer of O in the places of the next N, and H on one O in three", "note": "1.1 per nm²; no bond to the surface; its class is unchecked against measurements", "r²SCAN+rVV10": -0.39, "rev-vdW-DF2": -0.36, "vdW-DF2": -0.34}], "agreement": {"margin": 0.05, "all methods": {"on_each_member's_sign": {"agree": 3, "disagree": 0}, "on_each_pair's_order": {"agree": 2, "disagree": 0, "too_close_to_tell": 1}}, "rev-vdW-DF2 against r²SCAN+rVV10": {"on_each_member's_sign": {"agree": 3, "disagree": 0}, "on_each_pair's_order": {"agree": 2, "disagree": 0, "too_close_to_tell": 1}, "mean_difference": 0.0267, "mean_absolute_difference_as_percent_of_the_mean_size": 8.5, "mean_absolute_difference_in_changes_between_members_as_percent_of_their_mean_size": 7.1}, "vdW-DF2 against r²SCAN+rVV10": {"on_each_member's_sign": {"agree": 3, "disagree": 0}, "on_each_pair's_order": {"agree": 2, "disagree": 0, "too_close_to_tell": 1}, "mean_difference": 0.03, "mean_absolute_difference_as_percent_of_the_mean_size": 9.6, "mean_absolute_difference_in_changes_between_members_as_percent_of_their_mean_size": 28.6}}}]}